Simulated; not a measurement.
{"material": "F-43m ZnSe(110) on R3c BiFeO₃(11-20)", "family": "junctions of semiconductors and insulators", "design": {"substrate": "BiFeO3", "film": "ZnSe", "fit": 1}, "method": "One abrupt interface between two stoichiometric slabs in vacuum, at 0 K, with the film strained to the substrate. Indices are on the axes of each space group's standard setting. Each crystal was relaxed beforehand in r²SCAN+rVV10 in VASP. The learned potential PET-MAD ranked its faces and endings, and with D3 chose the arrangement, and but for magnetic metals and some other magnets set the film's thinning and inner displacements and each slab's far face, which DFT holds as they are. r²SCAN+rVV10 in our DFT code (PAW, 480 eV, dipole correction) relaxed up to 6 Å on each side of the interface, and the same atoms of each slab alone, for up to three pairs of endings. The values are those of the pair with the highest work of separation less the cost of its two cuts, which is the potential's less what the bare slabs gain in DFT. That pair's bare substrate is then looked up in a table, made once beforehand, of the slabs that this library's calculations relaxed for the same cut of that face. The lowest in the same cell and on the same k-mesh is taken, unless one on another mesh, or in a smaller cell that tiles this one, is clearly lower. Any with more paired anions is passed over. The table's slab is run as it stands, in this cell and on this k-mesh, and here it's 0.29 J/m² lower than the search's own. So the work of separation, the substrate's bare levels and the dipole are that slab's. The bare film is the search's own, and may not be its lowest. The field that carries the joined cell's band edges to the interface is still fitted with the search's own slab. Band edges are those of the unstrained bulk crystals in HSE06, plus any spin–orbit shift, lined up by the atoms' potentials in each slab's middle, and followed to the interface along any field there. The spin–orbit shifts of ZnSe are from r²SCAN in VASP.", "check_against_measurements": {"summary": "The valence offsets were compared with published measurements on 103 pairs, whatever face was measured, and the conduction offsets on 40, many of them derived from measured gaps. They were 0.91 and 0.93 eV off (root mean square). Half of the valence offsets were within 0.38 eV, but 19 missed by over 1 eV, and the worst by 3.9 eV. Sorted afterwards, those with a face that is said to be made neutral by a partly filled plane, or with a warning of a field, did no better than predicting no change, and those with a gap of over 6 eV were about 1.2 eV off. The work and the dipole are unchecked. About a fifth of the library was added after this comparison: most of its magnets, ordered alloys and semimetals, every crystal of over 24 atoms, and those with Pr, Nd or a noble gas.", "properties": {"valence offset": {"bar": "missed, with a mean error in a change of 0.92 eV, against a bar of 0.35 and 1.76 for predicting no change", "least_change_taken_as_resolved": "0.95 eV"}, "conduction offset": {"bar": "missed, with a mean error in a change of 0.70 eV, against a bar of 0.35 and 1.42 for predicting no change", "least_change_taken_as_resolved": "0.95 eV"}}}, "known_limit": "Our DFT code often warns that a k-mesh, which is shifted off Γ, lacks the crystal's symmetry. For 107 bulk crystals with that warning, the HSE06 gaps were within 0.1 eV of VASP's. Its effect on the slabs is untested.", "warnings": ["HSE06 can miss a magnet's gap by over 1 eV. It makes those of iron(III)'s and chromium(III)'s oxides too wide, and those of manganese(II)'s compounds too narrow.", "Nothing tests how far the two crystals would react in time, or whether this interface could be grown. Other faces, endings or oxygen contents can give very different values."], "caution": "Some of these results are doubtful; see the notes after them.", "substrate": {"formula": "BiFeO3", "space_group": "R3c", "lattice_lengths_A": [5.558, 5.558, 13.717], "face": "(11-20)", "cells_in_the_ending": 1, "outer_planes_before_relaxing": "O, O at 0.4 Å, O at 1.3 Å, Bi₂Fe₂ at 1.7 Å (the cut goes through a plane of O₂, and leaves it partly filled, with O)", "on_the_relaxed_bare_face": "each element's outermost atom lies at a depth of 0.0 Å for O, 0.5 Å for Bi and 1.2 Å for Fe", "space_group_note": "The group is that without the spins. The cell was relaxed in a magnetic order of lower symmetry.", "hse06_gap_eV": 3.37, "r2scan_rvv10_gap_without_spin_orbit_coupling_eV": 1.89, "spin_orbit_coupling_included": false, "bare_ionisation_energy_eV": 6.34, "bare_electron_affinity_eV": 2.96}, "film": {"formula": "ZnSe", "space_group": "F-43m", "lattice_lengths_A": [5.645, 5.645, 5.645], "face": "(110)", "cells_in_the_ending": 1, "outer_planes_before_relaxing": "ZnSe, ZnSe at 2.0 Å", "on_the_relaxed_bare_face": "each element's outermost atom lies at a depth of 0.0 Å for Se and 0.6 Å for Zn", "note": "The lattice lengths are the unstrained crystal's, and the bare levels the strained film's.", "hse06_gap_eV": 2.34, "r2scan_rvv10_gap_without_spin_orbit_coupling_eV": 1.87, "spin_orbit_coupling_included": true, "bare_ionisation_energy_eV": 6.16, "bare_electron_affinity_eV": 3.82}, "fit": "2 cells of ZnSe(110) on 1 of BiFeO₃(11-20), with [001] along [1-10-1], in 44.0 Å² and 110 atoms; the film is strained by −0.8% and −1.5% in the plane and +0.9% along its normal", "values": {"valence_offset_eV": 1.23, "conduction_offset_eV": 0.2, "work_of_separation_J_per_m2": 0.91, "shortest_distance_across_A": 1.96, "interface_dipole_eV": 1.06, "alignment": "staggered (type II), with the lower conduction edge in BiFeO₃ and the higher valence edge in ZnSe"}, "standard_errors": {"valence_offset_eV": 0.04, "conduction_offset_eV": 0.04, "work_of_separation_J_per_m2": 0.08, "shortest_distance_across_A": 0.01, "interface_dipole_eV": 0.45}, "definitions": {"valence_offset_eV": "The film's valence edge less the substrate's.", "conduction_offset_eV": "The film's conduction edge less the substrate's.", "work_of_separation_J_per_m2": "The energy to part the interface into two relaxed slabs, with the film still strained.", "shortest_distance_across_A": "The shortest distance between an atom of the substrate and one of the film.", "interface_dipole_eV": "How far joining raises the film's levels against the substrate's, from where a common vacuum level puts them.", "standard_errors": "Rough allowances for tied endings or joined cells, a field in a slab, charge in r²SCAN's bands or a semimetal's gap on the k-mesh. They aren't statistical, and leave out the method's own error."}, "search": ["the learned potential PET-MAD, with D3's dispersion, relaxed 48 placings of 3 pairs of endings, and has a work of separation of 1.10 J/m² for this one, against its own bare slabs", "BiFeO₃ ends, before relaxing and in one cell of its face, in O, O at 0.4 Å, O at 1.3 Å, Bi₂Fe₂ at 1.7 Å (the cut goes through a plane of O₂, and leaves it partly filled, with O)", "ZnSe ends, before relaxing and in one cell of its face, in ZnSe, ZnSe at 2.0 Å", "the potential has no spin, and was given Ga in place of Fe"], "other_endings": ["with BiFeO₃ ending in O₂, O at 0.9 Å, Bi₂Fe₂ at 1.3 Å, O at 1.7 Å (the cut goes through a plane of O₃, and leaves it partly filled, with O₂), the search's own cells rank 0.10 J/m² behind in the same DFT, and that pair was taken no further", "with BiFeO₃ ending in O, O at 0.4 Å, O at 1.1 Å, Bi₂Fe₂ at 1.5 Å (the cut goes through a plane of O₃, and leaves it partly filled, with O), the search's own cells rank 0.14 J/m² behind in the same DFT, and that pair was taken no further", "another pair of endings ties with the first, in this ranking or in the potential's alone, so its values could have come first"], "bonding": "shortest distance across 1.96 Å (Zn–O, the film's atom first); contacts within 1.17 times their covalent radii and 0.7 Å of both atoms' shortest: Zn–O 4.5 per nm² at 1.96–1.98 Å, Se–Bi 4.5 per nm² at 2.97–2.98 Å", "magnetism": ["bulk BiFeO₃ is antiferromagnetic, with 4.0 µB on Fe, which came lowest from 6 collinear starts in VASP's r²SCAN before it was relaxed, by 89 meV for each magnetic atom; longer and non-collinear orders weren't tried, and the real crystal's may differ", "in our DFT code's spheres, which differ from VASP's, its magnetic atoms nearest the interface have 3.6 µB on Fe, against 3.4 to 3.6 µB on Fe at the bare face; inside the slab they have 3.7 µB on Fe", "BiFeO₃'s cells are counted as magnetic ones, and its slab's moments needn't cancel", "BiFeO₃'s edges leave out spin–orbit coupling", "with spins started as in the bulk, the joined cell has 0.0 µB, and its parts 0.0"], "moments_of_the_structures_atoms_bohr_magnetons": [0.14, -0.21, -0.03, 0.0, -0.0, 3.6, -3.48, 0.12, 0.01, 0.09, -0.07, -0.08, -0.06, 0.0, 0.0, 3.72, -3.72, 0.06, 0.08, 0.07, -0.09, -0.07, -0.06, 0.0, 0.0, 3.72, -3.74, 0.07, 0.06, 0.07, -0.06, -0.07, -0.06, -0.0, 0.0, 3.74, -3.74, 0.06, 0.06, 0.07, -0.06, -0.07, -0.06, -0.0, 0.0, 3.71, -3.7, 0.06, 0.05, 0.09, -0.08, -0.08, -0.05, -0.0, 0.0, 3.69, -3.72, 0.05, 0.11, 0.02, -0.12, -0.01, -0.01, -0.0, 0.0, 3.65, -3.6, 0.04, 0.12, -0.13, -0.0, -0.0, 0.0, -0.0, 0.0, 0.0, 0.0, 0.0, 0.0, 0.0, 0.0, 0.0, 0.0, 0.0, 0.0, 0.0, 0.0, 0.0, 0.0, 0.0, 0.0, 0.0, -0.0, 0.0, 0.0, -0.0, -0.0, 0.0, 0.0, -0.0, -0.0, 0.0, 0.0, -0.0, -0.0, 0.0, 0.0, -0.0, -0.0, 0.0], "structure": {"cell_A": [[5.586, 0.0, 0.0], [0.056, 7.88, 0.0], [0.0, 0.0, 53.76]], "symbols": "O O O Bi Bi Fe Fe O O O O O O Bi Bi Fe Fe O O O O O O Bi Bi Fe Fe O O O O O O Bi Bi Fe Fe O O O O O O Bi Bi Fe Fe O O O O O O Bi Bi Fe Fe O O O O O O Bi Bi Fe Fe O O O Zn Se Zn Se Zn Se Zn Se Zn Se Zn Se Zn Se Zn Se Zn Se Zn Se Zn Se Zn Se Zn Se Zn Se Zn Se Zn Se Zn Se Zn Se Zn Se Zn Se", "substrate_atoms": 70, "positions_from_the_learned_potential_A": [[4.06, 2.03, 7.58], [4.91, 6.39, 7.41], [0.68, 3.94, 8.06], [2.9, 3.82, 8.53], [3.66, 0.0, 8.3], [0.04, 2.31, 8.72], [0.36, 5.73, 8.73], [0.05, 0.49, 9.07], [2.01, 5.81, 9.66], [4.42, 2.89, 10.06], [1.8, 2.57, 9.94], [4.82, 5.99, 10.27], [3.38, 0.29, 10.95], [5.58, 0.07, 11.39], [5.56, 4.09, 11.53], [3.05, 6.15, 11.29], [3.07, 2.18, 11.35], [3.35, 4.31, 11.85], [4.87, 2.12, 12.54], [1.76, 6.57, 12.65], [4.55, 6.59, 12.88], [2.11, 2.11, 13.03], [0.61, 4.24, 13.77], [2.86, 3.97, 14.15], [2.83, 0.03, 14.15], [0.33, 2.19, 14.15], [0.36, 6.13, 14.15], [0.58, 0.3, 14.54], [2.14, 6.05, 15.28], [4.52, 2.65, 15.42], [1.73, 2.65, 15.66], [4.93, 6.05, 15.81], [3.37, 0.3, 16.55], [0.04, 0.03, 16.93], [0.07, 3.97, 16.93], [3.15, 6.13, 16.93], [3.13, 2.19, 16.93], [3.4, 4.24, 17.31], [4.9, 2.11, 18.05], [1.76, 6.59, 18.2], [4.55, 6.59, 18.44], [2.11, 2.11, 18.58], [0.61, 4.24, 19.33], [2.86, 3.97, 19.71], [2.83, 0.03, 19.71], [0.33, 2.19, 19.71], [0.36, 6.13, 19.71], [0.58, 0.3, 20.09], [2.14, 6.05, 20.83], [4.53, 2.59, 20.93], [1.74, 2.59, 21.22], [4.85, 6.08, 21.25], [3.35, 0.33, 22.17], [5.56, 0.1, 22.37], [0.05, 4.03, 22.35], [3.16, 6.08, 22.5], [3.12, 2.26, 22.53], [3.46, 4.2, 22.77], [4.93, 2.07, 23.45], [2.03, 6.32, 24.07], [4.6, 6.57, 23.78], [2.25, 2.1, 24.3], [0.27, 4.2, 24.73], [3.78, 4.15, 25.68], [2.88, 0.15, 25.25], [0.45, 2.16, 24.97], [0.37, 6.18, 24.99], [0.7, 0.25, 25.3], [4.88, 2.41, 26.45], [4.89, 5.9, 26.52], [3.61, 4.08, 45.7], [4.76, 6.04, 46.35], [0.38, 2.11, 44.25], [1.82, 4.07, 44.14], [3.22, 4.07, 42.13], [4.62, 2.1, 42.18], [0.4, 2.1, 40.15], [1.83, 4.06, 40.14], [3.2, 4.07, 38.13], [4.61, 2.09, 38.13], [0.4, 2.1, 36.12], [1.83, 4.06, 36.12], [3.2, 4.07, 34.1], [4.61, 2.09, 34.1], [0.4, 2.1, 32.09], [1.82, 4.07, 32.11], [3.19, 4.08, 30.09], [4.6, 2.1, 30.1], [0.38, 2.14, 28.09], [1.9, 4.08, 28.04], [3.59, 0.14, 45.7], [4.74, 2.1, 46.35], [0.4, 6.05, 44.25], [1.79, 0.13, 44.14], [3.19, 0.13, 42.13], [4.65, 6.04, 42.18], [0.42, 6.04, 40.15], [1.8, 0.12, 40.14], [3.18, 0.13, 38.13], [4.63, 6.03, 38.13], [0.42, 6.04, 36.12], [1.8, 0.12, 36.12], [3.18, 0.13, 34.1], [4.63, 6.03, 34.1], [0.43, 6.05, 32.09], [1.8, 0.13, 32.1], [3.16, 0.14, 30.06], [4.62, 6.04, 30.11], [0.42, 6.05, 28.13], [1.8, 0.14, 28.07]], "relaxed_positions_A": [[4.06, 2.03, 7.58], [4.91, 6.39, 7.41], [0.68, 3.94, 8.06], [2.9, 3.82, 8.53], [3.66, 0.0, 8.3], [0.04, 2.31, 8.72], [0.36, 5.73, 8.73], [0.05, 0.49, 9.07], [2.01, 5.81, 9.66], [4.42, 2.89, 10.06], [1.8, 2.57, 9.94], [4.82, 5.99, 10.27], [3.38, 0.29, 10.95], [5.58, 0.07, 11.39], [5.56, 4.09, 11.53], [3.05, 6.15, 11.29], [3.07, 2.18, 11.35], [3.35, 4.31, 11.85], [4.87, 2.12, 12.54], [1.76, 6.57, 12.65], [4.55, 6.59, 12.88], [2.11, 2.11, 13.03], [0.61, 4.24, 13.77], [2.86, 3.97, 14.15], [2.83, 0.03, 14.15], [0.33, 2.19, 14.15], [0.36, 6.13, 14.15], [0.58, 0.3, 14.54], [2.14, 6.05, 15.28], [4.52, 2.65, 15.42], [1.73, 2.65, 15.66], [4.93, 6.05, 15.81], [3.37, 0.3, 16.55], [0.04, 0.03, 16.93], [0.07, 3.97, 16.93], [3.15, 6.13, 16.93], [3.13, 2.19, 16.93], [3.4, 4.24, 17.31], [4.9, 2.11, 18.05], [1.76, 6.59, 18.2], [4.55, 6.59, 18.44], [2.11, 2.11, 18.58], [0.61, 4.24, 19.33], [2.86, 3.97, 19.71], [2.83, 0.03, 19.71], [0.33, 2.19, 19.71], [0.36, 6.13, 19.71], [0.58, 0.3, 20.09], [2.14, 6.05, 20.83], [4.51, 2.63, 20.93], [1.74, 2.62, 21.24], [4.86, 6.05, 21.27], [3.39, 0.32, 22.12], [5.58, 0.09, 22.38], [0.06, 4.05, 22.39], [3.16, 6.09, 22.52], [3.12, 2.26, 22.54], [3.47, 4.21, 22.81], [4.99, 2.06, 23.44], [2.06, 6.34, 24.1], [4.65, 6.58, 23.82], [2.3, 2.09, 24.33], [0.28, 4.19, 24.76], [3.75, 4.15, 25.72], [2.89, 0.16, 25.33], [0.46, 2.17, 25.01], [0.38, 6.2, 25.06], [0.69, 0.27, 25.33], [4.8, 2.41, 26.49], [4.81, 5.88, 26.57], [3.61, 4.09, 45.72], [4.76, 6.05, 46.37], [0.37, 2.11, 44.27], [1.81, 4.08, 44.15], [3.21, 4.08, 42.15], [4.62, 2.1, 42.19], [0.39, 2.1, 40.16], [1.82, 4.07, 40.16], [3.2, 4.07, 38.15], [4.6, 2.1, 38.15], [0.39, 2.1, 36.14], [1.82, 4.07, 36.14], [3.2, 4.07, 34.12], [4.6, 2.1, 34.12], [0.39, 2.1, 32.11], [1.82, 4.07, 32.11], [3.18, 4.07, 30.09], [4.59, 2.1, 30.11], [0.34, 2.14, 28.09], [1.88, 4.07, 28.04], [3.58, 0.15, 45.72], [4.73, 2.11, 46.37], [0.4, 6.05, 44.27], [1.79, 0.14, 44.15], [3.18, 0.14, 42.15], [4.65, 6.04, 42.19], [0.42, 6.04, 40.16], [1.79, 0.13, 40.16], [3.17, 0.13, 38.15], [4.63, 6.04, 38.15], [0.42, 6.04, 36.14], [1.79, 0.13, 36.14], [3.17, 0.13, 34.12], [4.63, 6.04, 34.12], [0.43, 6.05, 32.12], [1.8, 0.13, 32.11], [3.16, 0.14, 30.08], [4.61, 6.04, 30.13], [0.39, 6.03, 28.14], [1.79, 0.14, 28.08]], "largest_force_eV_per_A": 0.055}, "notes_on_the_results": {"warnings": ["BiFeO₃'s bare levels, and so the dipole, are those of its partly filled plane, and may be far from a real surface's. So may the line-up, where the crystals hardly bond.", "Alone, the slab of BiFeO₃ has rearranged, moving an atom of O by 2.7 Å. Its bare levels are that slab's, and the work is measured against it.", "The method joins the film to the table's slab again only where under 0.5 J/m² of work is left, so this joined cell is the search's own, and may not be the lowest. A lower one would have a higher work, and could have another line-up and dipole.", "The comparison with measurements had each search's own bare slabs and joined cell, so it doesn't test a work that is found this way."]}, "run_times": ["structure search with the learned potential PET-MAD and D3 (110 atoms): 605 s on 16 vCPUs (Intel Xeon).", "r²SCAN+rVV10 potentials and edges of a bulk crystal in our DFT code, 2 runs (2 to 10 atoms): 5 to 40 s each on 16 vCPUs (AMD EPYC, Intel Xeon).", "HSE06 band edges of a bulk crystal in our DFT code, 2 runs (2 to 10 atoms): 6 to 28 s each on 16 vCPUs (AMD EPYC).", "r²SCAN+rVV10 relaxation of a slab in our DFT code, 7 runs (40 to 110 atoms): 22 to 1,104 s each on 16 vCPUs (AMD EPYC, Intel Xeon).", "r²SCAN+rVV10 single point of a slab in our DFT code, 7 runs (40 to 110 atoms): 25 to 467 s each on 16 vCPUs (AMD EPYC).", "r²SCAN+rVV10 single point of the table's slab in our DFT code (70 atoms): 164 s on 16 vCPUs (Intel Xeon).", "HSE06 band edges of BiFeO₃, at listed points and over the zone, in our DFT code (10 atoms): 37 s on 16 vCPUs (Intel Xeon).", "HSE06 band edges of ZnSe, at listed points and over the zone, in our DFT code (2 atoms): 10 s on 16 vCPUs (Intel Xeon)."]}